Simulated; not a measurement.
{"series": "NH₂ replaced by X (0.7 per nm², or 1/3 for each (1×1) cell of the unreconstructed face), on β-Si₃N₄(0001) with 6.0 NH₂ and 6.0 NH per nm²", "what_changes": "the halogen X", "about": "These values are gathered from the members' own records, and the series may have further members that aren't given here. A pair of members is compared in the methods that have both. The methods disagree on it if two put it in opposite orders, each by more than any stated margin, and it's otherwise too close to tell if one is within that margin. Signs are counted likewise. A percentage is null where the mean size is within the margin. Agreement between methods doesn't show that they're right.", "quantities": [{"quantity": "the mean energy of NH₂(surface) + HX(g) → X(surface) + NH₃(g), in eV", "methods_and_checks": ["r²SCAN+rVV10, on the lowest structures that a search on learned potentials and DFT's relaxations found. A mean or a change counts from the starting surface. RPBE, rev-vdW-DF2 and HSE06 are single points on the r²SCAN+rVV10 structures and lattice, and of those only rev-vdW-DF2 has dispersion. The cell keeps the untreated lattice, so a modified layer can be strained. Energies have no zero-point, thermal or spin–orbit terms, and none is a barrier. These values haven't been checked against measurements."], "members": [{"member": "F", "note": "The added atoms lie on the surface, and break none of its back bonds.", "r²SCAN+rVV10": -1.04, "RPBE": -1.14, "rev-vdW-DF2": -0.94, "HSE06": -1.06}, {"member": "Cl", "note": "The added atoms lie on the surface, and break none of its back bonds.", "r²SCAN+rVV10": -0.45, "RPBE": -0.49, "rev-vdW-DF2": -0.43, "HSE06": -0.43}, {"member": "Br", "note": "The added atoms lie on the surface, and break none of its back bonds.", "r²SCAN+rVV10": -0.42, "RPBE": -0.41, "rev-vdW-DF2": -0.39, "HSE06": -0.37}], "agreement": {"margin": 0.03, "all methods": {"on_each_member's_sign": {"agree": 3, "disagree": 0}, "on_each_pair's_order": {"agree": 2, "disagree": 0, "too_close_to_tell": 1}}, "RPBE against r²SCAN+rVV10": {"on_each_member's_sign": {"agree": 3, "disagree": 0}, "on_each_pair's_order": {"agree": 2, "disagree": 0, "too_close_to_tell": 1}, "mean_difference": -0.0433, "mean_absolute_difference_as_percent_of_the_mean_size": 7.9, "mean_absolute_difference_in_changes_between_members_as_percent_of_their_mean_size": 17.7}, "rev-vdW-DF2 against r²SCAN+rVV10": {"on_each_member's_sign": {"agree": 3, "disagree": 0}, "on_each_pair's_order": {"agree": 2, "disagree": 0, "too_close_to_tell": 1}, "mean_difference": 0.05, "mean_absolute_difference_as_percent_of_the_mean_size": 7.9, "mean_absolute_difference_in_changes_between_members_as_percent_of_their_mean_size": 12.9}, "HSE06 against r²SCAN+rVV10": {"on_each_member's_sign": {"agree": 3, "disagree": 0}, "on_each_pair's_order": {"agree": 2, "disagree": 0, "too_close_to_tell": 1}, "mean_difference": 0.0167, "mean_absolute_difference_as_percent_of_the_mean_size": 4.7, "mean_absolute_difference_in_changes_between_members_as_percent_of_their_mean_size": 11.3}}}, {"quantity": "the rise of the vacuum level over the slab's inside, in eV", "methods_and_checks": ["r²SCAN+rVV10, on the lowest structures that a search on learned potentials and DFT's relaxations found. A mean or a change counts from the starting surface. RPBE, rev-vdW-DF2 and HSE06 are single points on the r²SCAN+rVV10 structures and lattice, and of those only rev-vdW-DF2 has dispersion. The cell keeps the untreated lattice, so a modified layer can be strained. Energies have no zero-point, thermal or spin–orbit terms, and none is a barrier. These values haven't been checked against measurements."], "members": [{"member": "F", "r²SCAN+rVV10": 0.18, "RPBE": 0.17, "rev-vdW-DF2": 0.17, "HSE06": 0.19}, {"member": "Cl", "r²SCAN+rVV10": 0.28, "RPBE": 0.27, "rev-vdW-DF2": 0.27, "HSE06": 0.29}, {"member": "Br", "r²SCAN+rVV10": 0.33, "RPBE": 0.32, "rev-vdW-DF2": 0.32, "HSE06": 0.34}], "agreement": {"margin": 0.03, "all methods": {"on_each_member's_sign": {"agree": 3, "disagree": 0}, "on_each_pair's_order": {"agree": 3, "disagree": 0}}, "RPBE against r²SCAN+rVV10": {"on_each_member's_sign": {"agree": 3, "disagree": 0}, "on_each_pair's_order": {"agree": 3, "disagree": 0}, "mean_difference": -0.01, "mean_absolute_difference_as_percent_of_the_mean_size": 3.8, "mean_absolute_difference_in_changes_between_members_as_percent_of_their_mean_size": 0.0}, "rev-vdW-DF2 against r²SCAN+rVV10": {"on_each_member's_sign": {"agree": 3, "disagree": 0}, "on_each_pair's_order": {"agree": 3, "disagree": 0}, "mean_difference": -0.01, "mean_absolute_difference_as_percent_of_the_mean_size": 3.8, "mean_absolute_difference_in_changes_between_members_as_percent_of_their_mean_size": 0.0}, "HSE06 against r²SCAN+rVV10": {"on_each_member's_sign": {"agree": 3, "disagree": 0}, "on_each_pair's_order": {"agree": 3, "disagree": 0}, "mean_difference": 0.01, "mean_absolute_difference_as_percent_of_the_mean_size": 3.8, "mean_absolute_difference_in_changes_between_members_as_percent_of_their_mean_size": 0.0}}}]}